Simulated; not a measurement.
{"formula": "TiNb5Ru10B4", "space_group": "P4/m", "property": "orbital make-up of the electronic states", "method": {"name": "r²SCAN, with Löwdin's projections of the states", "program": "our DFT code", "known_error": "In our tests on 61 crystals, our DFT code and VASP agreed within 0.05 eV on a centre and 1 point on a share nine times in ten, but another choice of orbitals often changes a share by 10 to 60% of itself, and typically moves a centre by 0.1 eV, or by 0.3 for an early metal's d and 0.7 for a metal's p."}, "notes": ["Our DFT code projects the states on free atoms' orbitals, made orthogonal by Löwdin's method, and our own script averages over energy, so counts and shares are approximate.", "A shell's centre is the mean energy of the middle 80% of its filled states, over all its element's atoms, and its marks are the means around their 10% and 90% points. Its count includes its share of the bonds, so a formally empty shell has one too.", "Energies are from the Fermi level, and states are counted down to −12 eV, or −17 for Ti 3d, Nb 4d and B 2p. A shell may have gaps between its marks, so its centre is a mean and needn't be a level. Weight in a distant band can pull a mark far out, and the centre too.", "Densities of states are of both spins, and are converged to about 5%, except beside narrow peaks and in dips. Those at the Fermi level are averaged over about 0.1 eV, so beside a steep edge they take in its tail.", "The rest of the states lies in shells that aren't named, such as most elements' outer s, or in no orbital, as between the atoms. Most metals' empty p shells aren't projected on, so their neighbours' counts and shares take in part of that weight."], "values": {"filled_shells": {"Ti 3d": {"electrons_per_atom": 2.7, "centre_eV": -2.54, "lower_mark_eV": -4.5, "upper_mark_eV": -1.0}, "Nb 4d": {"electrons_per_atom": 4.0, "centre_eV": -2.97, "lower_mark_eV": -5.4, "upper_mark_eV": -0.8}, "Ru 4d": {"electrons_per_atom": 7.2, "centre_eV": -3.16, "lower_mark_eV": -5.7, "upper_mark_eV": -1.1}, "B 2p": {"electrons_per_atom": 2.4, "centre_eV": -4.6, "lower_mark_eV": -6.4, "upper_mark_eV": -1.6}}, "states_at_the_fermi_level_per_eV_per_atom": 0.24, "mean_states_per_eV_per_atom_in_ranges_from_the_fermi_level": {"−1.5 to 0 eV": 0.65, "−0.3 to 0 eV": 0.27, "0 to 0.3 eV": 0.23, "0 to 1.5 eV": 0.69}, "shares_at_the_fermi_level_percent": {"Nb 4d": 42, "Ru 4d": 40, "B 2p": 5, "Ti 3d": 3, "the rest": 9}, "states_at_the_fermi_level_per_eV_per_atom_of_its_element": {"Ti 3d": 0.17, "Nb 4d": 0.41, "Ru 4d": 0.2, "B 2p": 0.063}}, "structure": {"cell": {"a": 9.351, "c": 2.999}, "sites": [["Ti", "1a", 0, 0, 0], ["Nb", "1c", 0.5, 0.5, 0], ["Nb", "4j", 0.1745, 0.3214, 0], ["Ru", "2f", 0, 0.5, 0.5], ["Ru", "4k", 0.0699, 0.7843, 0.5], ["Ru", "4k", 0.2811, 0.5718, 0.5], ["B", "4j", 0.119, 0.6258, 0]], "relaxed_in": "r²SCAN", "starting_structure": "a guess, made by putting other elements into another crystal's structure, and relaxing or resizing it with learned potentials"}, "ground_state": {"method": "r²SCAN", "program": "our DFT code", "energy_above_hull_meV_per_atom": 0, "magnetic_order": "none"}, "notes_on_the_results": {"notes": ["Within 1.5 eV of the Fermi level the density of states, per eV and atom and averaged over about 0.1 eV, is highest (1.40) at +1.00 eV. Within 1.5 eV of the Fermi level it is lowest (0.13) at +0.40 eV."]}, "run_times": {"this_property": ["Our DFT code, r²SCAN single point with density of states (20 atoms, 192 k-points, 1,078-point k-mesh for the density of states): 57 s on 16 vCPUs (Intel Xeon)."]}}